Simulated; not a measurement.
{"property": "nucleation of a metal on a surface: a small cluster, flat against heaped", "metal": "Pt", "atoms": 4, "substrate": "monolayer WS₂", "series": ["Pt clusters on monolayer WS₂, by the number of atoms", "Clusters of 4 atoms on monolayer WS₂, by the metal", "Clusters of 4 Pt atoms, by the substrate"], "slab": "It's one free-standing layer. Its cell has 48 atoms.", "method": "Plane-wave PAW DFT, with a dipole correction, a 2×2 k-mesh and 0.03 eV of Gaussian smearing, from which the energies are extrapolated to none. r²SCAN+rVV10 (cutoff 570 eV) chose the structures. PBEsol (420 eV) and rev-vdW-DF2 (420 eV) relaxed those again wherever they give a value, with no wider search. Each of these has its own lattice constant. HSE06+D3(BJ) (420 eV) gives single points on r²SCAN+rVV10's structures. In the DFT code each final energy had a search for lower electronic states with collinear spins, which doesn't try every magnetic order. There is no spin–orbit, zero-point or thermal term, and no vibrations were calculated. The free atom is in each method's lowest state, which needn't be the real atom's.", "search": "The learned potentials PET-MAD-S v1.6.0 and PET-OMat-S v1.0.0 (with D3) and a third one relaxed 450 random, grown and altered starts, and any that split or came within 4.3 Å of its periodic image was dropped. r²SCAN+rVV10 at 450 eV on a 1×1 k-mesh shifted off Γ began to relax 20 of their low structures, and went on with 5, of which 3 had the full settings. A potential also chose some of the relaxations' steps, but every structure here ends on DFT's own forces (at most 0.06 eV/Å, or 0.08 in the other relaxed methods).", "definitions": "A cluster is heaped if an atom sits on top of others, or stands over 1.2 Å above one and clearly further from the slab, so an upright one counts. Any other is called flat, and can be tilted, puckered or even three-dimensional. Either may be a saddle. One under which a bond of the slab has parted counts apart, as reacted. Reactions, alloying and defects weren't searched for. But for their difference, the energies are of the lower of flat and heaped, and a positive binding is a gain.", "known_errors": "This method missed our own marks against measurements. In r²SCAN+rVV10, dimers' binding on metals had a median error of 47% (0.09 eV; always guessing the measured median gives 34%), too strong in 6 of 14, with the right sign in 10 of 11 changes over 0.1 eV. Lone atoms' binding, nearly all on metals, had a median error of 26% (0.53 eV; always guessing the measured median gives 15%), too strong in 21 of 26, with the right sign in 48 of 62 changes over 0.1 eV. Whether the flat cluster of six is the lower gave the observed wetting in 50 of 59 pairs, and wrongly said 'wets' in 9 and 'does not wet' in 0, while guessing that metals alone are wetted gets 50. No nitride, silica or passivated face was among these. A search of twice the effort from another seed, on 25 random pairs of this sort, ended over 0.1 eV lower for 8 of 129 structures and as much higher for 1 (by at most 1.2 eV, or 11% of that one's binding against free atoms). It found 6 forms that the first hadn't, and missed 3. With a denser mesh (and a metal one layer thicker) or a wider sheet, the binding per atom of 12 clusters of four against free atoms moved by at most 0.09 eV (2%). Heaped less flat moved by at most 0.11 eV (10% of its mean size), but for one case whose new search missed the lowest heap, by 2.0 eV.", "doubts": ["Some of these results are doubtful; see the notes after them."], "energies_eV": {"heaped less flat, for the whole cluster (positive if flat is lower)": {"r²SCAN+rVV10": -1.58, "PBEsol": -1.48, "rev-vdW-DF2": -1.45, "HSE06+D3(BJ)": -1.5}, "binding per atom, against lone adatoms": {"r²SCAN+rVV10": 1.16, "PBEsol": 0.91, "rev-vdW-DF2": 1.07, "HSE06+D3(BJ)": 0.95}, "binding of the last atom, against a lone adatom": {"r²SCAN+rVV10": 2.22, "PBEsol": 1.98, "rev-vdW-DF2": 2.01}, "energy per atom over the bulk metal": {"r²SCAN+rVV10": 2.17, "PBEsol": 2.17, "rev-vdW-DF2": 2.04}, "binding per atom, against free atoms": {"r²SCAN+rVV10": 3.94, "PBEsol": 4.24, "rev-vdW-DF2": 3.86, "HSE06+D3(BJ)": 3.67}, "binding against two clusters, of 2 and 2 atoms": {"r²SCAN+rVV10": 3.54, "PBEsol": 3.02, "rev-vdW-DF2": 3.26, "HSE06+D3(BJ)": 2.99}}, "agreement_on_the_sign": {"heaped less flat, for the whole cluster (positive if flat is lower)": "all 4 methods agree", "binding per atom, against lone adatoms": "all 4 methods agree"}, "structures_in_r²SCAN+rVV10": {"surface_cell_ang": [[12.68, 0.0], [6.34, 10.98]], "flat": {"shape": "planar", "raised_atoms": 0, "distances_between_neighbours_ang": [2.58, 2.58, 2.6, 2.6, 2.67], "each_atom's_nearest_in_the_slab_ang": ["S 2.19", "S 2.22", "S 2.18", "S 2.22"], "heights_over_the_clean_slab's_highest_atom_but_H_ang": [2.14, 2.2, 2.11, 2.2], "largest_move_of_a_slab_atom_but_H_ang": 0.06, "bader_charge_e": -0.05, "atoms'_Hirshfeld_moments_muB": [0.4, 0.4, 0.3, 0.4], "moment_of_the_cell_muB": 2.0, "highest_filled_and_lowest_empty_level_on_the_mesh_from_the_vacuum_eV": [-5.17, -4.64], "binding_within_the_cluster_lifted_off_and_frozen_eV": 10.52, "binding_of_that_frozen_cluster_to_the_slab_eV": 3.67, "distance_to_its_periodic_image_ang": 9.1, "atoms_from_its_middle_ang": ["Pt -0.02 -2.21 -0.02", "Pt 1.33 -0.02 0.04", "Pt 0.02 2.23 -0.05", "Pt -1.34 0.00 0.04"], "nearest_slab_atoms_ang": ["S 0.00 2.82 -2.14", "S 0.00 -2.77 -2.13", "S -1.64 0.03 -2.16", "S 1.64 0.03 -2.17"]}, "heaped": {"shape": "three-dimensional", "raised_atoms": 1, "distances_between_neighbours_ang": [2.55, 2.55, 2.55, 2.63, 2.63, 2.63], "each_atom's_nearest_in_the_slab_ang": ["S 2.18", "S 2.18", "S 4.60", "S 2.18"], "heights_over_the_clean_slab's_highest_atom_but_H_ang": [2.14, 2.14, 4.19, 2.14], "largest_move_of_a_slab_atom_but_H_ang": 0.05, "bader_charge_e": -0.04, "atoms'_Hirshfeld_moments_muB": [0.5, 0.5, 0.2, 0.5], "moment_of_the_cell_muB": 2.0, "highest_filled_and_lowest_empty_level_on_the_mesh_from_the_vacuum_eV": [-4.62, -4.21], "binding_within_the_cluster_lifted_off_and_frozen_eV": 10.99, "binding_of_that_frozen_cluster_to_the_slab_eV": 4.78, "distance_to_its_periodic_image_ang": 10.0, "atoms_from_its_middle_ang": ["Pt -1.32 0.76 -0.51", "Pt 1.32 0.76 -0.51", "Pt 0.00 0.00 1.54", "Pt 0.00 -1.52 -0.51"], "nearest_slab_atoms_ang": ["S -1.62 0.94 -2.66", "S 0.00 -1.88 -2.66", "S 1.63 0.94 -2.66"]}}, "states_in_HSE06+D3(BJ)": {"flat": {"moment_of_the_cell_muB": 2.0, "highest_filled_and_lowest_empty_level_on_the_mesh_from_the_vacuum_eV": [-5.35, -4.23]}, "heaped": {"moment_of_the_cell_muB": 2.0, "highest_filled_and_lowest_empty_level_on_the_mesh_from_the_vacuum_eV": [-5.12, -3.76]}, "clean slab": {"band_edges_from_the_vacuum_on_a_3x3_mesh_through_Gamma_eV": [-6.12, -3.79]}, "D3's_part_of_heaped_less_flat_which_can_jump_with_coordination_eV": 0.34}, "lone_adatom": {"binding_against_the_free_atom_eV": {"r²SCAN+rVV10": 2.79, "PBEsol": 3.33, "rev-vdW-DF2": 2.79, "HSE06+D3(BJ)": 2.72}, "in_r²SCAN+rVV10": {"each_atom's_nearest_in_the_slab_ang": ["S 2.28, S 2.28, S 2.28"], "heights_over_the_clean_slab's_highest_atom_but_H_ang": [1.21], "largest_move_of_a_slab_atom_but_H_ang": 0.16, "bader_charge_e": 0.05, "atoms'_Hirshfeld_moments_muB": [0.0], "moment_of_the_cell_muB": 0.0, "highest_filled_and_lowest_empty_level_on_the_mesh_from_the_vacuum_eV": [-5.6, -3.89]}}, "free_atom's_unpaired_electrons": {"r²SCAN+rVV10": 2.0, "PBEsol": 2.0, "rev-vdW-DF2": 2.0, "HSE06+D3(BJ)": 2.0}, "bulk_metal_cohesive_energy_eV": {"r²SCAN+rVV10": 6.11, "PBEsol": 6.41, "rev-vdW-DF2": 5.9}, "clean_slab_in_r²SCAN+rVV10": {"band_edges_from_the_vacuum_on_a_3x3_mesh_through_Gamma_eV": [-5.95, -3.98]}, "other_runs": "Those of the lone adatom, the clean slab and the other references are in this pair's record of two atoms, and each smaller cluster's in its own.", "notes_on_the_results": {"doubts": ["The program questioned the state or energy of the free atom in PBEsol (fractionally_occupied_shell) and the free atom in rev-vdW-DF2 (fractionally_occupied_shell)."]}, "run_times": ["relaxations with a learned potential, and not DFT, 5 runs (52 atoms): 1 to 11 s each on one shared H100.", "search for a cluster's structures on the learned potential PET-MAD-S v1.6.0 (52 atoms): 161 s on 8 vCPUs (Intel Xeon).", "search for a cluster's structures on the learned potential PET-OMat-S v1.0.0 (52 atoms): 215 s on 8 vCPUs (AMD EPYC).", "r²SCAN+rVV10 points of a first look at a cluster, in the DFT code, 9 runs (52 atoms): 53 to 204 s each on 8 vCPUs (AMD EPYC, AMD EPYC 9755, Intel Xeon).", "r²SCAN+rVV10 points of a first look at a cluster (first steps chosen on PET-OMat-S v1.0.0, corrected to them), in the DFT code, 9 runs (52 atoms): 58 to 286 s each on 8 vCPUs (AMD EPYC, Intel Xeon).", "r²SCAN+rVV10 points of a first look at a cluster (first steps chosen on PET-MAD-S v1.6.0, corrected to them), in the DFT code, 2 runs (52 atoms): 86 to 115 s each on 8 vCPUs (AMD EPYC, Intel Xeon).", "r²SCAN+rVV10 points that relax a cluster (first steps chosen on PET-OMat-S v1.0.0, corrected to them), in the DFT code, 3 runs (52 atoms): 696 to 950 s each on 8 vCPUs (AMD EPYC, AMD EPYC 9755).", "r²SCAN+rVV10 points that relax a cluster (first steps chosen on PET-MAD-S v1.6.0, corrected to them), in the DFT code (52 atoms): 102 s on 8 vCPUs (Intel Xeon).", "r²SCAN+rVV10 points that relax a cluster, in the DFT code (52 atoms): 108 s on 8 vCPUs (Intel Xeon).", "r²SCAN+rVV10 points that relax a cluster, with the search for lower states (first steps chosen on PET-MAD-S v1.6.0, corrected to them), in the DFT code (52 atoms): 814 s on 16 vCPUs (Intel Xeon).", "r²SCAN+rVV10 points that relax a cluster, with the search for lower states (first steps chosen on PET-OMat-S v1.0.0, corrected to them), in the DFT code (52 atoms): 1,261 s on 16 vCPUs (AMD EPYC).", "r²SCAN+rVV10 points that relax a cluster, with the search for lower states, in the DFT code (52 atoms): 880 s on 16 vCPUs (Intel Xeon).", "PBEsol points that relax a cluster, with the search for lower states (first steps chosen on PET-MAD-S v1.6.0, corrected to them), in the DFT code (52 atoms): 349 s on 16 vCPUs (Intel Xeon).", "rev-vdW-DF2 points that relax a cluster, with the search for lower states (first steps chosen on PET-MAD-S v1.6.0, corrected to them), in the DFT code (52 atoms): 548 s on 16 vCPUs (Intel Xeon).", "HSE06+D3(BJ) single point of a cluster on its slab, with the search for lower states, in the DFT code, 2 runs (52 atoms): 1,233 to 2,739 s each on 32 vCPUs (Intel Xeon).", "r²SCAN+rVV10 single points of a cluster lifted off its slab, with the search for lower states, in the DFT code, 2 runs (4 atoms): 285 to 689 s each on 8 vCPUs (AMD EPYC 9755).", "PBEsol points that relax a cluster, with the search for lower states, in the DFT code (52 atoms): 164 s on 16 vCPUs (Intel Xeon).", "rev-vdW-DF2 points that relax a cluster, with the search for lower states, in the DFT code (52 atoms): 289 s on 16 vCPUs (Intel Xeon)."]}